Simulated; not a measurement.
{"material": "P-6m2 MoP(10-10) on R-3 BaSnF₆(10-10)", "family": "metals on semiconductors and insulators", "design": {"substrate": "BaSnF6", "film": "MoP", "fit": 1}, "method": "One abrupt interface between two stoichiometric slabs in vacuum, at 0 K, with the film strained to the substrate. Indices are on the axes of each space group's standard setting. Each crystal was relaxed beforehand in r²SCAN+rVV10 in VASP. The learned potential PET-MAD ranked its faces and endings, and with D3 chose the arrangement, and but for magnetic metals and some other magnets set the film's thinning and inner displacements and each slab's far face, which DFT holds as they are. r²SCAN+rVV10 in our DFT code (PAW, 480 eV, dipole correction) relaxed up to 6 Å on each side of the interface, and the same atoms of each slab alone, for up to three pairs of endings. The values are those of the pair with the highest work of separation less the cost of its two cuts, which is the potential's less what the bare slabs gain in DFT. Band edges are those of the unstrained bulk crystals in HSE06, plus any spin–orbit shift from r²SCAN in VASP, lined up by the atoms' potentials in each slab's middle, and followed to the interface along any field there.", "check_against_measurements": {"summary": "The barriers were compared with published measurements on 249 pairs, whatever face was measured and with a pair's two barriers related by its measured gap, and were 0.45 eV off for electrons and 0.53 for holes (root mean square), with the largest misses on wide gaps. Their differences between two substrates under one metal beat predicting none, though for electrons only narrowly without the gaps of over 5 eV, but those between two metals on one substrate didn't: they were 0.44 eV off against 0.38, though 70% of those measured at 0.2 eV or more had the right sign. The works were compared with those of 62 pairs, mostly from liquid drops on ceramics or glass and then raised by 28% (the median by which the solid metals' calculated surface energies exceed their liquids' measured surface tensions), and were 0.76 J/m² too high on average, most of all on nitrides, SiC and diamond, and their differences were worse than predicting none (1.04 against 0.54 J/m²). The dipole is unchecked. Where two metals' barriers were calculated to differ by 0.65 eV or more, the measured difference was typically a third of that, so a ranking of metals is the calculation's, and may not hold in real contacts. The 25 electron barriers that were calculated at 0.6 eV or less, with 1.5 eV or more for holes, were 0.5 eV too low on average. About a fifth of the library was added after this comparison: most of its magnets, ordered alloys and semimetals, every crystal of over 24 atoms, and those with Pr, Nd or a noble gas. Eleven electron barriers with those metals, seven of them Cr's, were then 0.77 eV off, or 0.43 without Cr on BN, which was 2.2 eV too low. Three more were stopped unfinished.", "properties": {"electron barrier": {"bar": "missed, with an error in a change of substrate of 0.63 eV, against a bar of 0.40 and 1.31 for predicting no change", "least_change_taken_as_resolved": "0.65 eV"}, "hole barrier": {"bar": "missed, with an error in a change of substrate of 0.80 eV, against a bar of 0.40 and 1.71 for predicting no change", "least_change_taken_as_resolved": "0.8 eV"}}, "failed": {"a barrier's change between two metals on one substrate": "an error of 0.44 eV, against a bar of 0.40 and 0.38 for predicting no change", "work of separation": "an error in a change of 1.04 J/m², against a bar of 0.45 and 0.54 for predicting no change"}}, "known_limit": "Against measurements of liquid metals on crystals with a gap, this method's works of separation did worse than predicting no change. They are those of ideal, clean faces, and can be many times the measured ones, above all on diamond, SiC and nitrides.", "warnings": ["Nothing tests how far the two crystals would react in time, or whether this interface could be grown. Other faces, endings or oxygen contents can give very different values."], "caution": "Some of these results are doubtful; see the notes after them.", "substrate": {"formula": "BaSnF6", "space_group": "R-3", "lattice_lengths_A": [7.32, 7.32, 7.318], "face": "(10-10)", "cells_in_the_ending": 1, "outer_planes_before_relaxing": "F, F at 0.4 Å, F at 1.1 Å, BaSn at 1.5 Å (the cut goes through a plane of F₂, and leaves it partly filled, with F)", "on_the_relaxed_bare_face": "each element's outermost atom lies at a depth of 0.0 Å for F, 1.4 Å for Sn and 1.6 Å for Ba", "hse06_gap_eV": 7.75, "r2scan_rvv10_gap_without_spin_orbit_coupling_eV": 6.27, "spin_orbit_coupling_included": true, "bare_ionisation_energy_eV": 11.16, "bare_electron_affinity_eV": 3.41}, "film": {"formula": "MoP", "space_group": "P-6m2", "lattice_lengths_A": [3.229, 3.229, 3.18], "face": "(10-10)", "cells_in_the_ending": 1, "outer_planes_before_relaxing": "P, Mo at 0.9 Å, P at 2.8 Å", "on_the_relaxed_bare_face": "each element's outermost atom lies at a depth of 0.0 Å for P and 1.0 Å for Mo", "note": "The lattice lengths are the unstrained crystal's, and the bare levels the strained film's.", "bare_work_function_eV": 5.43}, "fit": "5 cells of MoP(10-10) on 1 of BaSnF₆(10-10), with [2-423] along [0001], in 53.6 Å² and 122 atoms; the film is strained by +2.9% and +1.4% in the plane and −1.4% along its normal", "values": {"electron_barrier_eV": 2.04, "hole_barrier_eV": 5.71, "work_of_separation_J_per_m2": 0.27, "shortest_distance_across_A": 3.08, "interface_dipole_eV": -0.03}, "standard_errors": {}, "definitions": {"electron_barrier_eV": "The substrate's conduction edge less the Fermi level.", "hole_barrier_eV": "The Fermi level less the substrate's valence edge.", "work_of_separation_J_per_m2": "The energy to part the interface into two relaxed slabs, with the film still strained.", "shortest_distance_across_A": "The shortest distance between an atom of the substrate and one of the film.", "interface_dipole_eV": "How far joining raises the film's levels against the substrate's, from where a common vacuum level puts them."}, "search": ["the learned potential PET-MAD, with D3's dispersion, relaxed 32 placings, and has a work of separation of 0.42 J/m² for this one", "BaSnF₆ ends, before relaxing and in one cell of its face, in F, F at 0.4 Å, F at 1.1 Å, BaSn at 1.5 Å (the cut goes through a plane of F₂, and leaves it partly filled, with F)", "MoP ends, before relaxing and in one cell of its face, in P, Mo at 0.9 Å, P at 2.8 Å"], "other_endings": [], "bonding": "shortest distance across 3.08 Å (P–F, the film's atom first); contacts within 1.17 times their covalent radii and 0.7 Å of both atoms' shortest: P–Ba 1.9 per nm² at 3.56 Å", "structure": {"cell_A": [[7.318, 0.0, 0.0], [0.0, 7.32, 0.0], [0.0, 0.0, 48.0]], "symbols": "F F F Ba Sn F F F F F F Ba Sn F F F F F F Ba Sn F F F F F F Ba Sn F F F F F F Ba Sn F F F F F F Ba Sn F F F F F F Ba Sn F F F F F F Ba Sn F F F F F F Ba Sn F F F Mo P Mo P Mo P Mo P Mo P Mo P Mo P Mo P Mo P Mo P Mo P Mo P Mo P Mo P Mo P Mo P Mo P Mo P Mo P Mo P Mo P Mo P Mo P Mo P Mo P", "substrate_atoms": 72, "positions_from_the_learned_potential_A": [[4.75, 7.03, 7.2], [0.14, 1.07, 7.55], [0.07, 5.91, 8.27], [2.41, 7.28, 8.78], [6.12, 0.06, 8.57], [4.87, 1.55, 9.05], [7.18, 3.29, 9.38], [2.46, 4.73, 9.6], [4.92, 6.19, 9.68], [7.25, 0.45, 10.18], [2.41, 2.18, 10.26], [4.91, 3.66, 10.82], [1.2, 3.68, 10.74], [0.05, 5.21, 11.23], [2.44, 6.92, 11.45], [4.85, 1.09, 11.83], [0.04, 2.61, 11.95], [2.48, 4.05, 12.21], [4.88, 5.83, 12.53], [7.3, 0.03, 12.9], [3.65, 0.0, 12.96], [2.43, 1.5, 13.33], [4.87, 3.24, 13.56], [0.01, 4.75, 13.95], [2.43, 6.23, 14.05], [4.89, 0.42, 14.44], [0.01, 2.16, 14.67], [2.44, 3.66, 15.06], [6.1, 3.66, 15.06], [4.87, 5.16, 15.45], [7.31, 6.9, 15.68], [2.45, 1.09, 16.06], [4.87, 2.57, 16.16], [0.01, 4.08, 16.55], [2.45, 5.82, 16.78], [4.88, 0.0, 17.17], [1.22, 0.0, 17.17], [7.31, 1.5, 17.56], [2.43, 3.24, 17.79], [4.89, 4.75, 18.18], [7.31, 6.23, 18.28], [2.45, 0.42, 18.67], [4.89, 2.16, 18.9], [7.32, 3.66, 19.28], [3.66, 3.66, 19.28], [2.43, 5.16, 19.67], [4.87, 6.9, 19.9], [0.01, 1.09, 20.29], [2.43, 2.57, 20.39], [4.89, 4.08, 20.78], [0.01, 5.82, 21.05], [2.44, 7.31, 21.38], [6.1, 0.0, 21.38], [4.87, 1.49, 21.81], [7.29, 3.27, 22.18], [2.42, 4.72, 22.42], [4.91, 6.24, 22.53], [7.31, 0.42, 22.9], [2.42, 2.11, 23.16], [4.87, 3.67, 23.47], [1.27, 3.65, 23.63], [0.06, 5.14, 24.12], [2.49, 6.87, 24.16], [4.88, 1.12, 24.62], [0.03, 2.61, 24.8], [2.6, 4.04, 25.0], [4.94, 5.76, 25.32], [0.07, 0.06, 25.52], [3.68, 7.26, 25.69], [2.44, 1.41, 26.11], [2.41, 6.22, 26.78], [5.04, 0.37, 27.09], [2.29, 6.29, 40.8], [1.56, 4.09, 40.17], [0.83, 5.55, 38.26], [0.1, 3.36, 37.37], [2.3, 6.29, 35.51], [1.56, 4.09, 34.61], [0.83, 5.55, 32.76], [0.09, 3.35, 31.88], [6.66, 4.81, 30.09], [1.57, 4.09, 29.47], [5.22, 0.43, 40.8], [4.49, 5.55, 40.17], [3.76, 7.02, 38.26], [3.03, 4.82, 37.37], [5.22, 0.43, 35.51], [4.49, 5.56, 34.61], [3.76, 7.03, 32.77], [3.03, 4.83, 31.87], [2.33, 6.33, 30.09], [4.45, 5.51, 29.1], [0.83, 1.89, 40.8], [0.1, 7.02, 40.17], [6.69, 1.16, 38.26], [5.96, 6.28, 37.37], [0.83, 1.9, 35.51], [0.1, 7.02, 34.61], [6.68, 1.16, 32.77], [5.94, 6.3, 31.85], [5.21, 0.42, 30.04], [0.13, 6.93, 29.06], [3.76, 3.36, 40.8], [3.03, 1.16, 40.17], [2.29, 2.62, 38.26], [1.56, 0.43, 37.37], [3.76, 3.36, 35.51], [3.03, 1.16, 34.61], [2.3, 2.63, 32.76], [1.57, 0.43, 31.89], [0.82, 1.86, 30.1], [2.97, 1.28, 29.1], [6.68, 4.82, 40.8], [5.95, 2.63, 40.17], [5.22, 4.09, 38.26], [4.49, 1.89, 37.37], [6.69, 4.82, 35.51], [5.96, 2.63, 34.61], [5.22, 4.09, 32.77], [4.51, 1.88, 31.85], [3.8, 3.36, 30.09], [6.04, 2.64, 29.04]], "relaxed_positions_A": [[4.75, 7.03, 7.2], [0.14, 1.07, 7.55], [0.07, 5.91, 8.27], [2.41, 7.28, 8.78], [6.12, 0.06, 8.57], [4.87, 1.55, 9.05], [7.18, 3.29, 9.38], [2.46, 4.73, 9.6], [4.92, 6.19, 9.68], [7.25, 0.45, 10.18], [2.41, 2.18, 10.26], [4.91, 3.66, 10.82], [1.2, 3.68, 10.74], [0.05, 5.21, 11.23], [2.44, 6.92, 11.45], [4.85, 1.09, 11.83], [0.04, 2.61, 11.95], [2.48, 4.05, 12.21], [4.88, 5.83, 12.53], [7.3, 0.03, 12.9], [3.65, 0.0, 12.96], [2.43, 1.5, 13.33], [4.87, 3.24, 13.56], [0.01, 4.75, 13.95], [2.43, 6.23, 14.05], [4.89, 0.42, 14.44], [0.01, 2.16, 14.67], [2.44, 3.66, 15.06], [6.1, 3.66, 15.06], [4.87, 5.16, 15.45], [7.31, 6.9, 15.68], [2.45, 1.09, 16.06], [4.87, 2.57, 16.16], [0.01, 4.08, 16.55], [2.45, 5.82, 16.78], [4.88, 0.0, 17.17], [1.22, 0.0, 17.17], [7.31, 1.5, 17.56], [2.43, 3.24, 17.79], [4.89, 4.75, 18.18], [7.31, 6.23, 18.28], [2.45, 0.42, 18.67], [4.89, 2.16, 18.9], [7.32, 3.66, 19.28], [3.66, 3.66, 19.28], [2.43, 5.16, 19.67], [4.87, 6.9, 19.9], [0.01, 1.09, 20.29], [2.43, 2.57, 20.39], [4.89, 4.08, 20.78], [-0.0, 5.82, 21.02], [2.44, 7.31, 21.41], [6.1, 0.01, 21.39], [4.88, 1.5, 21.77], [7.29, 3.28, 22.13], [2.4, 4.72, 22.38], [4.89, 6.23, 22.5], [7.31, 0.42, 22.89], [2.41, 2.12, 23.11], [4.87, 3.67, 23.49], [1.26, 3.65, 23.59], [0.05, 5.15, 24.08], [2.5, 6.86, 24.09], [4.86, 1.13, 24.53], [0.01, 2.6, 24.74], [2.6, 4.06, 24.94], [4.91, 5.79, 25.25], [0.06, 0.06, 25.56], [3.67, 7.29, 25.64], [2.41, 1.45, 25.96], [2.38, 6.27, 26.71], [5.03, 0.41, 27.01], [2.26, 6.26, 40.84], [1.52, 4.06, 40.21], [0.79, 5.53, 38.3], [0.06, 3.33, 37.41], [2.26, 6.26, 35.55], [1.53, 4.07, 34.64], [0.79, 5.53, 32.8], [0.06, 3.33, 31.91], [6.65, 4.8, 30.11], [1.53, 4.05, 29.1], [5.18, 0.4, 40.84], [4.45, 5.53, 40.21], [3.72, 6.99, 38.3], [2.99, 4.79, 37.41], [5.19, 0.4, 35.55], [4.45, 5.53, 34.64], [3.72, 6.99, 32.8], [2.98, 4.8, 31.91], [2.26, 6.25, 30.1], [4.46, 5.5, 29.14], [0.79, 1.87, 40.84], [0.06, 6.99, 40.21], [6.65, 1.13, 38.3], [5.92, 6.26, 37.41], [0.79, 1.87, 35.55], [0.06, 6.99, 34.64], [6.65, 1.14, 32.8], [5.92, 6.26, 31.9], [5.18, 0.41, 30.1], [0.07, 6.99, 29.1], [3.72, 3.33, 40.84], [2.99, 1.14, 40.21], [2.26, 2.6, 38.3], [1.53, 0.4, 37.41], [3.72, 3.33, 35.55], [2.99, 1.14, 34.64], [2.26, 2.6, 32.8], [1.52, 0.4, 31.9], [0.79, 1.87, 30.11], [2.97, 1.16, 29.17], [6.65, 4.8, 40.84], [5.91, 2.6, 40.21], [5.18, 4.06, 38.3], [4.45, 1.87, 37.41], [6.65, 4.8, 35.55], [5.92, 2.6, 34.64], [5.18, 4.07, 32.8], [4.46, 1.87, 31.91], [3.72, 3.33, 30.12], [5.91, 2.62, 29.11]], "largest_force_eV_per_A": 0.058}, "notes_on_the_results": {"warnings": ["BaSnF₆'s bare levels, and so the dipole, are those of its partly filled plane, and may be far from a real surface's. So may the line-up, where the crystals hardly bond."]}, "run_times": ["structure search with the learned potential PET-MAD and D3 (122 atoms): 481 s on 16 vCPUs (AMD EPYC).", "r²SCAN+rVV10 potentials and edges of a bulk crystal in our DFT code (8 atoms): 6 s on 16 vCPUs (AMD EPYC).", "HSE06 band edges of a bulk crystal in our DFT code (8 atoms): 8 s on 16 vCPUs (AMD EPYC).", "r²SCAN+rVV10 relaxation of a slab in our DFT code, 3 runs (50 to 122 atoms): 44 to 671 s each on 16 vCPUs (AMD EPYC, Intel Xeon).", "r²SCAN+rVV10 single point of a slab in our DFT code, 3 runs (50 to 122 atoms): 38 to 386 s each on 16 vCPUs (AMD EPYC, Intel Xeon)."]}